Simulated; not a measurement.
{"series": "Adsorption of SiHMe3 on bixbyite In₂O₃(111)", "what_changes": "how the surface is ended", "about": "These values are gathered from the members' own records, and the series may have further members that aren't given here. A pair of members is compared in the methods that have both. The methods disagree on it if two put it in opposite orders, each by more than any stated margin, and it's otherwise too close to tell if one is within that margin. Signs are counted likewise. A percentage is null where the mean size is within the margin. Agreement between methods doesn't show that they're right.", "quantities": [{"quantity": "adsorption energy, in eV", "methods_and_checks": ["Plane-wave PAW DFT, with one adsorbate in a periodic slab's cell. A learned potential proposed the poses, r²SCAN+rVV10 relaxed the best, and the other functionals took its lowest structure, which they relaxed again on metals and left as it was elsewhere, so another form may be lower in them. Each value is for the lowest structure found in which the adsorbate stays whole, counted from the clean slab and the free adsorbate, and is negative for binding. A member that reacted in every start, or in effect in its lowest structure, is missing. Reactions weren't searched for and no barrier was calculated, so a member with no remark on a lower product may be only metastable too. Members can also differ in their cell, as each one's coverage shows, and unlike surfaces in their slab's thickness and in how fully they're ended."], "members": [{"member": "bare bixbyite In₂O₃(111)", "note": "0.6 per nm²; H partly bonded to the surface's In at 2.31 Å; the search also met a lower product of a reaction, at -3.24 eV in r²SCAN+rVV10; that product may have a partly filled band, so its energy may depend more than usual on the coverage; its class is unchecked against measurements; its own record has a doubt", "r²SCAN+rVV10": -0.83, "rev-vdW-DF2": -0.68, "RPBE-D3": -0.7, "HSE06-D3": -0.93, "ωB97M-V": -0.84}, {"member": "fluorinated bixbyite In₂O₃(111), with 3.4 bridging F per nm²", "note": "0.6 per nm²; H partly bonded to the surface's In at 2.05 Å; the search also met a lower product of a reaction, at -1.60 eV in r²SCAN+rVV10; that product may have a partly filled band, so its energy may depend more than usual on the coverage; its class is unchecked against measurements; its own record has a doubt", "r²SCAN+rVV10": -0.88, "rev-vdW-DF2": -0.72, "RPBE-D3": -0.7, "HSE06-D3": -0.96, "ωB97M-V": -0.85}, {"member": "hydroxylated bixbyite In₂O₃(111), with 3.4 bridging OH per nm²", "note": "0.6 per nm²; no bond to the surface; the search also met a lower product of a reaction, at -1.16 eV in r²SCAN+rVV10; that product may have a partly filled band, so its energy may depend more than usual on the coverage; its class is unchecked against measurements; its own record has a doubt", "r²SCAN+rVV10": -0.7, "rev-vdW-DF2": -0.57, "RPBE-D3": -0.65, "HSE06-D3": -0.84, "ωB97M-V": -0.72}], "agreement": {"margin": 0.05, "all methods": {"on_each_member's_sign": {"agree": 3, "disagree": 0}, "on_each_pair's_order": {"agree": 0, "disagree": 0, "too_close_to_tell": 3}}, "rev-vdW-DF2 against r²SCAN+rVV10": {"on_each_member's_sign": {"agree": 3, "disagree": 0}, "on_each_pair's_order": {"agree": 2, "disagree": 0, "too_close_to_tell": 1}, "mean_difference": 0.147, "mean_absolute_difference_as_percent_of_the_mean_size": 18.3, "mean_absolute_difference_in_changes_between_members_as_percent_of_their_mean_size": 16.7}, "RPBE-D3 against r²SCAN+rVV10": {"on_each_member's_sign": {"agree": 3, "disagree": 0}, "on_each_pair's_order": {"agree": 0, "disagree": 0, "too_close_to_tell": 3}, "mean_difference": 0.12, "mean_absolute_difference_as_percent_of_the_mean_size": 14.9, "mean_absolute_difference_in_changes_between_members_as_percent_of_their_mean_size": 72.2}, "HSE06-D3 against r²SCAN+rVV10": {"on_each_member's_sign": {"agree": 3, "disagree": 0}, "on_each_pair's_order": {"agree": 2, "disagree": 0, "too_close_to_tell": 1}, "mean_difference": -0.107, "mean_absolute_difference_as_percent_of_the_mean_size": 13.3, "mean_absolute_difference_in_changes_between_members_as_percent_of_their_mean_size": 33.3}, "ωB97M-V against r²SCAN+rVV10": {"on_each_member's_sign": {"agree": 3, "disagree": 0}, "on_each_pair's_order": {"agree": 2, "disagree": 0, "too_close_to_tell": 1}, "mean_difference": 0.0, "mean_absolute_difference_as_percent_of_the_mean_size": 2.5, "mean_absolute_difference_in_changes_between_members_as_percent_of_their_mean_size": 27.8}}}]}